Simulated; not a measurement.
{"material": "R-3m Bi₂Te₃(0001) on F-43m BeSe(110)", "family": "junctions of semiconductors and insulators", "design": {"substrate": "BeSe", "film": "Bi2Te3", "fit": 1}, "method": "One abrupt interface between two stoichiometric slabs in vacuum, at 0 K, with the film strained to the substrate. Indices are on the axes of each space group's standard setting. Each crystal was relaxed beforehand in r²SCAN+rVV10 in VASP. The learned potential PET-MAD ranked its faces and endings, and with D3 chose the arrangement, and but for magnetic metals and some other magnets set the film's thinning and inner displacements and each slab's far face, which DFT holds as they are. r²SCAN+rVV10 in our DFT code (PAW, 480 eV, dipole correction) relaxed up to 6 Å on each side of the interface, and the same atoms of each slab alone, for up to three pairs of endings. The values are those of the pair with the highest work of separation less the cost of its two cuts, which is the potential's less what the bare slabs gain in DFT. Band edges are those of the unstrained bulk crystals in HSE06, plus any spin–orbit shift, lined up by the atoms' potentials in each slab's middle, and followed to the interface along any field there. The spin–orbit shifts of Bi₂Te₃ are HSE06's own, on that build. They're how far the whole zone's edges move, against the mean potential, when the coupling is turned on. The spin–orbit shifts of BeSe are from r²SCAN in VASP.", "check_against_measurements": {"summary": "The valence offsets were compared with published measurements on 103 pairs, whatever face was measured, and the conduction offsets on 40, many of them derived from measured gaps. They were 0.91 and 0.93 eV off (root mean square). Half of the valence offsets were within 0.38 eV, but 19 missed by over 1 eV, and the worst by 3.9 eV. Sorted afterwards, those with a face that is said to be made neutral by a partly filled plane, or with a warning of a field, did no better than predicting no change, and those with a gap of over 6 eV were about 1.2 eV off. The work and the dipole are unchecked. About a fifth of the library was added after this comparison: most of its magnets, ordered alloys and semimetals, every crystal of over 24 atoms, and those with Pr, Nd or a noble gas.", "properties": {"valence offset": {"bar": "missed, with a mean error in a change of 0.92 eV, against a bar of 0.35 and 1.76 for predicting no change", "least_change_taken_as_resolved": "0.95 eV"}, "conduction offset": {"bar": "missed, with a mean error in a change of 0.70 eV, against a bar of 0.35 and 1.42 for predicting no change", "least_change_taken_as_resolved": "0.95 eV"}}}, "known_limit": "Our DFT code often warns that a k-mesh, which is shifted off Γ, lacks the crystal's symmetry. For 107 bulk crystals with that warning, the HSE06 gaps were within 0.1 eV of VASP's. Its effect on the slabs is untested.", "warnings": ["Nothing tests how far the two crystals would react in time, or whether this interface could be grown. Other faces, endings or oxygen contents can give very different values."], "caution": "Some of these results are doubtful; see the notes after them.", "substrate": {"formula": "BeSe", "space_group": "F-43m", "lattice_lengths_A": [5.156, 5.156, 5.156], "face": "(110)", "cells_in_the_ending": 1, "outer_planes_before_relaxing": "BeSe, BeSe at 1.8 Å", "on_the_relaxed_bare_face": "each element's outermost atom lies at a depth of 0.0 Å for Se and 0.5 Å for Be", "hse06_gap_eV": 3.34, "r2scan_rvv10_gap_without_spin_orbit_coupling_eV": 3.06, "spin_orbit_coupling_included": true, "bare_ionisation_energy_eV": 6.39, "bare_electron_affinity_eV": 3.05}, "film": {"formula": "Bi2Te3", "space_group": "R-3m", "lattice_lengths_A": [4.393, 4.393, 31.582], "face": "(0001)", "cells_in_the_ending": 1, "outer_planes_before_relaxing": "Te, Bi at 1.7 Å", "on_the_relaxed_bare_face": "each element's outermost atom lies at a depth of 0.0 Å for Te and 1.7 Å for Bi", "note": "The lattice lengths are the unstrained crystal's, and the bare levels the strained film's.", "hse06_gap_eV": 0.08, "r2scan_rvv10_gap_without_spin_orbit_coupling_eV": 0.72, "spin_orbit_coupling_included": true, "bare_ionisation_energy_eV": 5.23, "bare_electron_affinity_eV": 5.15}, "fit": "7 cells of Bi₂Te₃(0001) on 6 of BeSe(110), with [10-10] along [1-10], in 112.8 Å² and 225 atoms; the film is strained by +0.6% and −4.2% in the plane and +2.1% along its normal", "values": {"valence_offset_eV": 1.1, "conduction_offset_eV": -2.15, "work_of_separation_J_per_m2": 0.23, "shortest_distance_across_A": 3.74, "interface_dipole_eV": -0.06, "alignment": "straddling (type I), with the lower conduction edge in Bi₂Te₃ and the higher valence edge in Bi₂Te₃"}, "standard_errors": {}, "definitions": {"valence_offset_eV": "The film's valence edge less the substrate's.", "conduction_offset_eV": "The film's conduction edge less the substrate's.", "work_of_separation_J_per_m2": "The energy to part the interface into two relaxed slabs, with the film still strained.", "shortest_distance_across_A": "The shortest distance between an atom of the substrate and one of the film.", "interface_dipole_eV": "How far joining raises the film's levels against the substrate's, from where a common vacuum level puts them."}, "search": ["the learned potential PET-MAD, with D3's dispersion, relaxed 32 placings, and has a work of separation of 0.24 J/m² for this one", "BeSe ends, before relaxing and in one cell of its face, in BeSe, BeSe at 1.8 Å", "Bi₂Te₃ ends, before relaxing and in one cell of its face, in Te, Bi at 1.7 Å"], "other_endings": [], "bonding": "shortest distance across 3.74 Å (Te–Be, the film's atom first); contacts within 1.17 times their covalent radii and 0.7 Å of both atoms' shortest: none", "structure": {"cell_A": [[-7.291, 0.0, 0.0], [-3.645, -15.467, 0.0], [0.0, 0.0, 64.0]], "symbols": "Be Se Be Se Be Se Be Se Be Se Be Se Be Se Be Se Be Se Be Se Be Se Be Se Be Se Be Se Be Se Be Se Be Se Be Se Be Se Be Se Be Se Be Se Be Se Be Se Be Se Be Se Be Se Be Se Be Se Be Se Be Se Be Se Be Se Be Se Be Se Be Se Be Se Be Se Be Se Be Se Be Se Be Se Be Se Be Se Be Se Be Se Be Se Be Se Be Se Be Se Be Se Be Se Be Se Be Se Be Se Be Se Be Se Be Se Be Se Be Se Te Bi Te Bi Te Te Bi Te Bi Te Te Bi Te Bi Te Te Bi Te Bi Te Te Bi Te Bi Te Te Bi Te Bi Te Te Bi Te Bi Te Te Bi Te Bi Te Te Bi Te Bi Te Te Bi Te Bi Te Te Bi Te Bi Te Te Bi Te Bi Te Te Bi Te Bi Te Te Bi Te Bi Te Te Bi Te Bi Te Te Bi Te Bi Te Te Bi Te Bi Te Te Bi Te Bi Te Te Bi Te Bi Te Te Bi Te Bi Te Te Bi Te Bi Te", "substrate_atoms": 120, "positions_from_the_learned_potential_A": [[-5.47, -8.1, 8.06], [-7.29, -9.1, 7.51], [-7.29, -10.3, 9.39], [-5.47, -6.44, 9.45], [-5.47, -7.74, 11.28], [-7.29, -9.03, 11.25], [-7.29, -10.31, 13.08], [-5.47, -6.44, 13.08], [-5.47, -7.73, 14.9], [-7.29, -9.02, 14.9], [-7.29, -10.31, 16.72], [-5.47, -6.44, 16.72], [-5.47, -7.73, 18.54], [-7.29, -9.02, 18.54], [-7.29, -10.31, 20.34], [-5.47, -6.45, 20.37], [-5.47, -7.72, 22.22], [-7.29, -9.01, 22.17], [-7.29, -10.66, 23.57], [-5.47, -6.52, 24.09], [-5.47, -2.95, 8.06], [-7.29, -3.95, 7.51], [-7.29, -5.14, 9.39], [-5.47, -1.28, 9.45], [-5.47, -2.58, 11.28], [-7.29, -3.88, 11.25], [-7.29, -5.16, 13.08], [-5.47, -1.29, 13.08], [-5.47, -2.58, 14.9], [-7.29, -3.87, 14.9], [-7.29, -5.16, 16.72], [-5.47, -1.29, 16.72], [-5.47, -2.58, 18.54], [-7.29, -3.87, 18.54], [-7.29, -5.16, 20.34], [-5.47, -1.29, 20.37], [-5.47, -2.56, 22.22], [-7.29, -3.85, 22.17], [-7.29, -5.49, 23.57], [-5.47, -1.37, 24.1], [-9.11, -8.1, 8.06], [-3.64, -9.1, 7.51], [-3.64, -10.3, 9.39], [-1.82, -6.44, 9.45], [-9.11, -7.74, 11.28], [-3.64, -9.03, 11.25], [-3.65, -10.31, 13.08], [-1.82, -6.44, 13.08], [-1.82, -7.73, 14.9], [-3.65, -9.02, 14.9], [-3.65, -10.31, 16.72], [-1.82, -6.44, 16.72], [-1.82, -7.73, 18.54], [-3.65, -9.02, 18.54], [-3.65, -10.31, 20.34], [-1.82, -6.45, 20.37], [-1.82, -7.72, 22.22], [-3.65, -9.01, 22.18], [-3.65, -10.66, 23.57], [-1.82, -6.51, 24.09], [-1.82, -2.95, 8.06], [-3.64, -3.95, 7.51], [-3.64, -5.14, 9.39], [-1.82, -1.28, 9.45], [-1.82, -2.58, 11.28], [-3.64, -3.88, 11.25], [-3.65, -5.16, 13.08], [-1.82, -1.29, 13.08], [-1.82, -2.58, 14.9], [-3.65, -3.87, 14.9], [-3.65, -5.16, 16.72], [-1.82, -1.29, 16.72], [-1.82, -2.58, 18.54], [-3.65, -3.87, 18.54], [-3.65, -5.16, 20.34], [-1.82, -1.29, 20.37], [-1.82, -2.56, 22.22], [-3.65, -3.86, 22.17], [-3.65, -5.51, 23.56], [-1.82, -1.37, 24.1], [-5.47, -13.26, 8.06], [-7.29, -14.26, 7.51], [-7.29, -15.46, 9.39], [-5.47, -11.6, 9.45], [-5.47, -12.89, 11.28], [-7.29, -14.19, 11.25], [-3.65, 0.0, 13.08], [-5.47, -11.6, 13.08], [-5.47, -12.89, 14.9], [-7.29, -14.18, 14.9], [-7.29, -15.47, 16.72], [-5.47, -11.6, 16.72], [-5.47, -12.89, 18.54], [-7.29, -14.18, 18.54], [-3.65, -0.0, 20.34], [-5.47, -11.61, 20.37], [-5.47, -12.88, 22.22], [-7.29, -14.17, 22.18], [-3.65, -0.36, 23.57], [-5.47, -11.67, 24.1], [-9.11, -13.26, 8.06], [-3.64, -14.26, 7.51], [-3.64, -15.46, 9.39], [-9.11, -11.6, 9.45], [-9.11, -12.89, 11.28], [-3.64, -14.19, 11.25], [-7.29, 0.0, 13.08], [-9.11, -11.6, 13.08], [-9.11, -12.89, 14.9], [-3.65, -14.18, 14.9], [-3.65, -15.47, 16.72], [-9.11, -11.6, 16.72], [-9.11, -12.89, 18.54], [-3.65, -14.18, 18.54], [-0.0, -0.0, 20.34], [-9.12, -11.61, 20.37], [-9.12, -12.88, 22.22], [-3.65, -14.17, 22.18], [-7.29, -0.34, 23.58], [-9.11, -11.67, 24.09], [-5.15, -12.79, 56.49], [-6.31, -15.0, 54.74], [-7.47, -12.79, 52.65], [-4.99, -12.79, 50.57], [-6.17, -15.0, 48.82], [-7.49, -12.8, 45.74], [-8.68, -15.01, 43.98], [-6.23, -15.01, 41.9], [-7.42, -12.79, 39.82], [-8.6, -15.0, 38.06], [-6.28, -15.01, 34.99], [-7.46, -12.8, 33.23], [-4.97, -12.79, 31.17], [-6.11, -15.0, 29.09], [-7.3, -12.84, 27.32], [-8.79, -15.0, 56.49], [-6.31, -1.74, 54.74], [-3.83, -15.0, 52.65], [-8.63, -15.0, 50.57], [-6.17, -1.75, 48.82], [-3.85, -15.01, 45.74], [-1.39, -1.75, 43.98], [-6.23, -1.75, 41.9], [-3.77, -15.0, 39.82], [-1.31, -1.75, 38.06], [-6.28, -1.75, 34.99], [-3.82, -15.01, 33.23], [-8.62, -15.01, 31.14], [-6.14, -1.75, 29.02], [-3.66, -14.98, 27.29], [-5.15, -3.96, 56.49], [-6.31, -6.16, 54.74], [-7.47, -3.95, 52.65], [-4.99, -3.95, 50.57], [-6.17, -6.16, 48.82], [-7.49, -3.96, 45.74], [-8.68, -6.17, 43.98], [-6.23, -6.17, 41.9], [-7.42, -3.95, 39.82], [-8.6, -6.16, 38.06], [-6.28, -6.17, 34.99], [-7.46, -3.96, 33.23], [-4.98, -3.96, 31.13], [-6.14, -6.16, 29.02], [-7.31, -3.96, 27.25], [-1.5, -1.75, 56.49], [-2.67, -3.95, 54.74], [-3.83, -1.74, 52.65], [-1.34, -1.74, 50.57], [-2.53, -3.96, 48.82], [-3.85, -1.75, 45.74], [-5.03, -3.96, 43.98], [-2.58, -3.96, 41.9], [-3.77, -1.74, 39.82], [-4.96, -3.96, 38.06], [-2.63, -3.96, 34.99], [-3.82, -1.75, 33.23], [-1.32, -1.74, 31.19], [-2.45, -3.95, 29.09], [-3.64, -1.76, 27.37], [-5.15, -8.37, 56.49], [-6.31, -10.58, 54.74], [-7.47, -8.37, 52.65], [-4.99, -8.37, 50.57], [-6.17, -10.58, 48.82], [-7.49, -8.38, 45.74], [-8.68, -10.59, 43.98], [-6.23, -10.59, 41.9], [-7.42, -8.37, 39.82], [-8.6, -10.58, 38.06], [-6.28, -10.59, 34.99], [-7.46, -8.38, 33.23], [-4.97, -8.37, 31.14], [-6.14, -10.58, 29.05], [-7.31, -8.4, 27.28], [-1.5, -6.17, 56.49], [-2.67, -8.37, 54.74], [-3.83, -6.16, 52.65], [-8.63, -6.16, 50.57], [-2.53, -8.37, 48.82], [-3.85, -6.17, 45.74], [-5.03, -8.38, 43.98], [-2.58, -8.38, 41.9], [-3.77, -6.16, 39.82], [-4.96, -8.37, 38.06], [-2.63, -8.38, 34.99], [-3.82, -6.17, 33.23], [-8.61, -6.17, 31.19], [-2.46, -8.38, 29.08], [-3.64, -6.14, 27.38], [-8.79, -10.58, 56.49], [-9.96, -12.79, 54.74], [-3.83, -10.58, 52.65], [-8.63, -10.58, 50.57], [-9.82, -12.79, 48.82], [-3.85, -10.59, 45.74], [-5.03, -12.8, 43.98], [-9.87, -12.8, 41.9], [-3.77, -10.58, 39.82], [-4.96, -12.79, 38.06], [-9.93, -12.8, 34.99], [-3.82, -10.59, 33.23], [-8.62, -10.59, 31.17], [-9.76, -12.8, 29.05], [-3.65, -10.55, 27.34]], "relaxed_positions_A": [[-5.47, -8.1, 8.06], [-7.29, -9.1, 7.51], [-7.29, -10.3, 9.39], [-5.47, -6.44, 9.45], [-5.47, -7.74, 11.28], [-7.29, -9.03, 11.25], [-7.29, -10.31, 13.08], [-5.47, -6.44, 13.08], [-5.47, -7.73, 14.9], [-7.29, -9.02, 14.9], [-7.29, -10.31, 16.72], [-5.47, -6.44, 16.72], [-5.47, -7.73, 18.54], [-7.29, -9.02, 18.54], [-7.29, -10.31, 20.35], [-5.47, -6.45, 20.37], [-5.47, -7.72, 22.24], [-7.29, -9.02, 22.18], [-7.29, -10.65, 23.6], [-5.48, -6.52, 24.11], [-5.47, -2.95, 8.06], [-7.29, -3.95, 7.51], [-7.29, -5.14, 9.39], [-5.47, -1.28, 9.45], [-5.47, -2.58, 11.28], [-7.29, -3.88, 11.25], [-7.29, -5.16, 13.08], [-5.47, -1.29, 13.08], [-5.47, -2.58, 14.9], [-7.29, -3.87, 14.9], [-7.29, -5.16, 16.72], [-5.47, -1.29, 16.72], [-5.47, -2.58, 18.54], [-7.29, -3.87, 18.54], [-7.29, -5.16, 20.35], [-5.47, -1.3, 20.37], [-5.47, -2.56, 22.24], [-7.29, -3.86, 22.18], [-7.29, -5.48, 23.61], [-5.48, -1.36, 24.11], [-9.11, -8.1, 8.06], [-3.64, -9.1, 7.51], [-3.64, -10.3, 9.39], [-1.82, -6.44, 9.45], [-9.11, -7.74, 11.28], [-3.64, -9.03, 11.25], [-3.65, -10.31, 13.08], [-1.82, -6.44, 13.08], [-1.82, -7.73, 14.9], [-3.65, -9.02, 14.9], [-3.65, -10.31, 16.72], [-1.82, -6.44, 16.72], [-1.82, -7.73, 18.54], [-3.65, -9.02, 18.54], [-3.65, -10.31, 20.35], [-1.82, -6.45, 20.37], [-1.82, -7.72, 22.24], [-3.65, -9.01, 22.18], [-3.65, -10.64, 23.61], [-1.82, -6.52, 24.11], [-1.82, -2.95, 8.06], [-3.64, -3.95, 7.51], [-3.64, -5.14, 9.39], [-1.82, -1.28, 9.45], [-1.82, -2.58, 11.28], [-3.64, -3.88, 11.25], [-3.65, -5.16, 13.08], [-1.82, -1.29, 13.08], [-1.82, -2.58, 14.9], [-3.65, -3.87, 14.9], [-3.65, -5.16, 16.72], [-1.82, -1.29, 16.72], [-1.82, -2.58, 18.54], [-3.65, -3.87, 18.54], [-3.65, -5.16, 20.35], [-1.82, -1.3, 20.37], [-1.82, -2.56, 22.24], [-3.65, -3.86, 22.18], [-3.65, -5.5, 23.59], [-1.82, -1.36, 24.11], [-5.47, -13.26, 8.06], [-7.29, -14.26, 7.51], [-7.29, -15.46, 9.39], [-5.47, -11.6, 9.45], [-5.47, -12.89, 11.28], [-7.29, -14.19, 11.25], [-3.65, 0.0, 13.08], [-5.47, -11.6, 13.08], [-5.47, -12.89, 14.9], [-7.29, -14.18, 14.9], [-7.29, -15.47, 16.72], [-5.47, -11.6, 16.72], [-5.47, -12.89, 18.54], [-7.29, -14.18, 18.54], [-3.65, -0.0, 20.35], [-5.47, -11.61, 20.37], [-5.47, -12.88, 22.24], [-7.29, -14.17, 22.18], [-3.65, -0.34, 23.59], [-5.47, -11.67, 24.11], [-9.11, -13.26, 8.06], [-3.64, -14.26, 7.51], [-3.64, -15.46, 9.39], [-9.11, -11.6, 9.45], [-9.11, -12.89, 11.28], [-3.64, -14.19, 11.25], [-7.29, 0.0, 13.08], [-9.11, -11.6, 13.08], [-9.11, -12.89, 14.9], [-3.65, -14.18, 14.9], [-3.65, -15.47, 16.72], [-9.11, -11.6, 16.72], [-9.11, -12.89, 18.54], [-3.65, -14.18, 18.54], [-0.0, -0.0, 20.35], [-9.11, -11.61, 20.37], [-9.12, -12.88, 22.24], [-3.65, -14.17, 22.18], [-7.29, -0.32, 23.62], [-9.12, -11.67, 24.11], [-5.16, -12.79, 56.49], [-6.33, -15.0, 54.74], [-7.49, -12.79, 52.64], [-5.0, -12.79, 50.57], [-6.19, -15.0, 48.81], [-7.51, -12.8, 45.73], [-8.69, -15.0, 43.97], [-6.24, -15.0, 41.89], [-7.43, -12.79, 39.82], [-8.62, -15.0, 38.06], [-6.29, -15.01, 34.98], [-7.48, -12.79, 33.22], [-4.97, -12.79, 31.15], [-6.11, -15.0, 29.1], [-7.29, -12.83, 27.34], [-8.81, -15.0, 56.49], [-6.33, -1.74, 54.74], [-3.84, -15.0, 52.64], [-8.65, -15.0, 50.57], [-6.19, -1.74, 48.81], [-3.86, -15.01, 45.73], [-1.4, -1.75, 43.97], [-6.24, -1.75, 41.89], [-3.79, -15.0, 39.82], [-1.33, -1.74, 38.06], [-6.29, -1.75, 34.98], [-3.83, -15.0, 33.22], [-8.62, -15.01, 31.12], [-6.13, -1.75, 29.03], [-3.65, -14.98, 27.29], [-5.16, -3.95, 56.49], [-6.33, -6.16, 54.74], [-7.49, -3.95, 52.64], [-5.0, -3.95, 50.57], [-6.19, -6.16, 48.81], [-7.51, -3.96, 45.73], [-8.69, -6.16, 43.97], [-6.24, -6.16, 41.89], [-7.43, -3.95, 39.82], [-8.62, -6.16, 38.06], [-6.29, -6.17, 34.98], [-7.48, -3.96, 33.22], [-4.98, -3.96, 31.11], [-6.14, -6.16, 29.04], [-7.3, -3.97, 27.27], [-1.52, -1.74, 56.49], [-2.68, -3.95, 54.74], [-3.84, -1.74, 52.64], [-1.36, -1.74, 50.57], [-2.54, -3.95, 48.81], [-3.86, -1.75, 45.73], [-5.05, -3.96, 43.97], [-2.6, -3.96, 41.89], [-3.79, -1.74, 39.82], [-4.97, -3.95, 38.06], [-2.65, -3.96, 34.98], [-3.83, -1.75, 33.22], [-1.32, -1.74, 31.17], [-2.46, -3.96, 29.11], [-3.64, -1.76, 27.38], [-5.16, -8.37, 56.49], [-6.33, -10.58, 54.74], [-7.49, -8.37, 52.64], [-5.0, -8.37, 50.57], [-6.19, -10.58, 48.81], [-7.51, -8.38, 45.73], [-8.69, -10.58, 43.97], [-6.24, -10.58, 41.89], [-7.43, -8.37, 39.82], [-8.62, -10.58, 38.06], [-6.29, -10.59, 34.98], [-7.48, -8.37, 33.22], [-4.98, -8.38, 31.13], [-6.13, -10.58, 29.06], [-7.3, -8.41, 27.29], [-1.52, -6.16, 56.49], [-2.68, -8.37, 54.74], [-3.84, -6.16, 52.64], [-8.65, -6.16, 50.57], [-2.54, -8.37, 48.81], [-3.86, -6.17, 45.73], [-5.05, -8.37, 43.97], [-2.6, -8.37, 41.89], [-3.79, -6.16, 39.82], [-4.97, -8.37, 38.06], [-2.65, -8.38, 34.98], [-3.83, -6.16, 33.22], [-8.61, -6.17, 31.17], [-2.46, -8.38, 29.09], [-3.64, -6.14, 27.39], [-8.81, -10.58, 56.49], [-9.97, -12.79, 54.74], [-3.84, -10.58, 52.64], [-8.65, -10.58, 50.57], [-9.83, -12.79, 48.81], [-3.86, -10.59, 45.73], [-5.05, -12.79, 43.97], [-9.89, -12.79, 41.89], [-3.79, -10.58, 39.82], [-4.97, -12.79, 38.06], [-9.94, -12.8, 34.98], [-3.83, -10.58, 33.22], [-8.62, -10.59, 31.14], [-9.76, -12.8, 29.05], [-3.65, -10.54, 27.34]], "largest_force_eV_per_A": 0.025}, "notes_on_the_results": {"warnings": ["Spin–orbit coupling may close or invert Bi₂Te₃'s gap, so its edges may be out by a few tenths of an eV.", "The comparison with measurements had no search of the whole zone, and took every spin–orbit shift from r²SCAN, so it doesn't test how the edges of Bi₂Te₃ are found here."]}, "run_times": ["structure search with the learned potential PET-MAD and D3 (225 atoms): 271 s on 16 vCPUs (AMD EPYC).", "r²SCAN+rVV10 potentials and edges of a bulk crystal in our DFT code, 2 runs (2 to 5 atoms): 5 to 7 s each on 16 vCPUs (AMD EPYC, Intel Xeon).", "HSE06 band edges of a bulk crystal in our DFT code, 2 runs (2 to 5 atoms): 9 to 10 s each on 16 vCPUs (AMD EPYC).", "r²SCAN+rVV10 relaxation of a slab in our DFT code, 3 runs (105 to 225 atoms): 120 to 994 s each on 16 vCPUs (AMD EPYC, Intel Xeon).", "r²SCAN+rVV10 single point of a slab in our DFT code, 3 runs (105 to 225 atoms): 157 to 740 s each on 16 vCPUs (Intel Xeon).", "HSE06 band edges of BeSe, at listed points and over the zone, in our DFT code (2 atoms): 7 s on 16 vCPUs (AMD EPYC).", "HSE06 band edges of Bi₂Te₃, at listed points and over the zone, in our DFT code (5 atoms): 14 s on 16 vCPUs (AMD EPYC).", "HSE06 band edges of Bi₂Te₃ over the zone, without and with spin–orbit coupling, each started from r²SCAN, in our DFT code (5 atoms): 174 s on 16 vCPUs (Intel Xeon)."]}